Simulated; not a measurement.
{"material": "P6₃/mmc Sc₂O₂S(0001) on R-3m RbHoSe₂(0001)", "family": "junctions of semiconductors and insulators", "design": {"substrate": "RbHoSe2", "film": "Sc2O2S", "fit": 1}, "method": "One abrupt interface between two stoichiometric slabs in vacuum, at 0 K, with the film strained to the substrate. Indices are on the axes of each space group's standard setting. Each crystal was relaxed beforehand in r²SCAN+rVV10 in VASP. The learned potential PET-MAD ranked its faces and endings, and with D3 chose the arrangement, and but for magnetic metals and some other magnets set the film's thinning and inner displacements and each slab's far face, which DFT holds as they are. r²SCAN+rVV10 in our DFT code (PAW, 480 eV, dipole correction) relaxed up to 6 Å on each side of the interface, and the same atoms of each slab alone, for up to three pairs of endings. The values are those of the pair with the highest work of separation less the cost of its two cuts, which is the potential's less what the bare slabs gain in DFT. Band edges are those of the unstrained bulk crystals in HSE06, plus any spin–orbit shift from r²SCAN in VASP, lined up by the atoms' potentials in each slab's middle, and followed to the interface along any field there.", "check_against_measurements": {"summary": "The valence offsets were compared with published measurements on 103 pairs, whatever face was measured, and the conduction offsets on 40, many of them derived from measured gaps. They were 0.91 and 0.93 eV off (root mean square). Half of the valence offsets were within 0.38 eV, but 19 missed by over 1 eV, and the worst by 3.9 eV. Sorted afterwards, those with a face that is said to be made neutral by a partly filled plane, or with a warning of a field, did no better than predicting no change, and those with a gap of over 6 eV were about 1.2 eV off. The work and the dipole are unchecked. About a fifth of the library was added after this comparison: most of its magnets, ordered alloys and semimetals, every crystal of over 24 atoms, and those with Pr, Nd or a noble gas.", "properties": {"valence offset": {"bar": "missed, with a mean error in a change of 0.92 eV, against a bar of 0.35 and 1.76 for predicting no change", "least_change_taken_as_resolved": "0.95 eV"}, "conduction offset": {"bar": "missed, with a mean error in a change of 0.70 eV, against a bar of 0.35 and 1.42 for predicting no change", "least_change_taken_as_resolved": "0.95 eV"}}}, "known_limit": "Where our DFT code holds a lanthanide's 4f shell in the core, it uses pslibrary's PAW files with an added f projector. That projector was set by agreement with VASP, so a repeat in VASP isn't wholly independent.", "warnings": ["The 4f electrons of Ho are held in the core, as for a trivalent atom, by pslibrary's PAW files with an added f projector that was set by agreement with VASP.", "Nothing tests how far the two crystals would react in time, or whether this interface could be grown. Other faces, endings or oxygen contents can give very different values."], "caution": "Some of these results are doubtful; see the notes after them.", "substrate": {"formula": "RbHoSe2", "space_group": "R-3m", "lattice_lengths_A": [4.176, 4.176, 23.696], "face": "(0001)", "cells_in_the_ending": 2, "outer_planes_before_relaxing": "Rb, Se₂ at 2.4 Å", "on_the_relaxed_bare_face": "each element's outermost atom lies at a depth of 0.0 Å for Rb, 2.1 Å for Se and 3.6 Å for Ho", "hse06_gap_eV": 2.56, "r2scan_rvv10_gap_without_spin_orbit_coupling_eV": 2.26, "spin_orbit_coupling_included": true, "bare_ionisation_energy_eV": 1.82, "bare_electron_affinity_eV": -0.75}, "film": {"formula": "Sc2O2S", "space_group": "P6_3/mmc", "lattice_lengths_A": [3.527, 3.527, 12.538], "face": "(0001)", "cells_in_the_ending": 1, "outer_planes_before_relaxing": "O, Sc at 0.5 Å, S at 2.3 Å", "on_the_relaxed_bare_face": "each element's outermost atom lies at a depth of 0.0 Å for O, 0.5 Å for Sc and 2.3 Å for S", "note": "The lattice lengths are the unstrained crystal's, and the bare levels the strained film's.", "hse06_gap_eV": 3.24, "r2scan_rvv10_gap_without_spin_orbit_coupling_eV": 2.39, "spin_orbit_coupling_included": false, "bare_ionisation_energy_eV": 5.92, "bare_electron_affinity_eV": 2.68}, "fit": "8 cells of Sc₂O₂S(0001) on 6 of RbHoSe₂(0001), with [11-20] along [1-100], in 90.6 Å² and 192 atoms; the film is strained by +2.5% and +2.5% in the plane and −1.7% along its normal", "values": {"valence_offset_eV": -2.86, "conduction_offset_eV": -2.19, "work_of_separation_J_per_m2": 0.2, "shortest_distance_across_A": 3.09, "interface_dipole_eV": 1.24, "alignment": "staggered (type II), with the lower conduction edge in Sc₂O₂S and the higher valence edge in RbHoSe₂"}, "standard_errors": {"valence_offset_eV": 0.2, "conduction_offset_eV": 0.2, "interface_dipole_eV": 0.2}, "definitions": {"valence_offset_eV": "The film's valence edge less the substrate's.", "conduction_offset_eV": "The film's conduction edge less the substrate's.", "work_of_separation_J_per_m2": "The energy to part the interface into two relaxed slabs, with the film still strained.", "shortest_distance_across_A": "The shortest distance between an atom of the substrate and one of the film.", "interface_dipole_eV": "How far joining raises the film's levels against the substrate's, from where a common vacuum level puts them.", "standard_errors": "Rough allowances for tied endings, a field in a slab, charge in r²SCAN's bands or a semimetal's gap on the k-mesh. They aren't statistical, and leave out the method's own error."}, "search": ["the learned potential PET-MAD, with D3's dispersion, relaxed 32 placings, and has a work of separation of 0.45 J/m² for this one", "RbHoSe₂(0001) is made neutral by a partly filled outer plane, and ends, before relaxing and in 2 cells of its face, in Rb, Se₂ at 2.4 Å", "Sc₂O₂S ends, before relaxing and in one cell of its face, in O, Sc at 0.5 Å, S at 2.3 Å", "the potential has no spin, and was given Y in place of Ho"], "other_endings": [], "bonding": "shortest distance across 3.09 Å (O–Rb, the film's atom first); contacts within 1.17 times their covalent radii and 0.7 Å of both atoms' shortest: O–Rb 3.3 per nm² at 3.09–3.18 Å, Sc–Rb 3.3 per nm² at 3.67–3.78 Å", "structure": {"cell_A": [[-6.264, -3.617, 0.0], [6.264, -10.85, 0.0], [0.0, 0.0, 56.0]], "symbols": "Rb Se Se Ho Ho Se Se Rb Rb Se Se Ho Ho Se Se Rb Rb Se Se Ho Ho Se Se Rb Rb Se Se Ho Ho Se Se Rb Rb Se Se Ho Ho Se Se Rb Rb Se Se Ho Ho Se Se Rb Rb Se Se Ho Ho Se Se Rb Rb Se Se Ho Ho Se Se Rb Rb Se Se Ho Ho Se Se Rb O Sc S Sc O O Sc S Sc O O Sc S Sc O O Sc S Sc O O Sc S Sc O O Sc S Sc O O Sc S Sc O O Sc S Sc O O Sc S Sc O O Sc S Sc O O Sc S Sc O O Sc S Sc O O Sc S Sc O O Sc S Sc O O Sc S Sc O O Sc S Sc O O Sc S Sc O O Sc S Sc O O Sc S Sc O O Sc S Sc O O Sc S Sc O O Sc S Sc O O Sc S Sc O O Sc S Sc O", "substrate_atoms": 72, "positions_from_the_learned_potential_A": [[-0.02, -7.25, 6.5], [-2.1, -8.45, 8.63], [2.1, -8.43, 8.62], [2.1, -6.02, 10.19], [-0.02, -9.66, 10.19], [-0.0, -7.23, 11.77], [4.18, -7.23, 11.77], [2.09, -8.44, 14.17], [-2.09, -8.44, 14.17], [0.0, -9.64, 16.56], [2.09, -6.03, 16.56], [-2.09, -10.85, 18.12], [0.0, -7.23, 18.12], [2.09, -8.44, 19.67], [-2.09, -8.44, 19.67], [2.09, -6.03, 22.06], [0.0, -9.64, 22.06], [-0.02, -7.24, 24.38], [-2.08, -10.84, 24.38], [-2.11, -8.45, 26.02], [2.1, -8.43, 25.99], [2.08, -6.02, 27.53], [-2.1, -6.0, 27.54], [-0.03, -7.22, 29.73], [-2.11, -3.63, 6.5], [-4.19, -4.83, 8.63], [0.01, -4.82, 8.62], [0.01, -2.41, 10.19], [-2.11, -6.04, 10.19], [-2.09, -3.62, 11.77], [2.09, -3.62, 11.77], [0.0, -4.82, 14.17], [-4.18, -4.82, 14.17], [-2.09, -6.03, 16.56], [0.0, -2.41, 16.56], [2.09, -3.62, 18.12], [-2.09, -3.62, 18.12], [-0.0, -4.82, 19.67], [-4.18, -4.82, 19.67], [0.0, -2.41, 22.06], [-2.09, -6.03, 22.06], [-2.1, -3.62, 24.36], [-4.16, -7.23, 24.37], [-4.19, -4.83, 26.0], [0.01, -4.82, 25.97], [0.01, -2.4, 27.47], [-4.18, -2.42, 27.52], [-1.99, -3.51, 29.75], [2.07, -10.86, 6.5], [-0.01, -12.06, 8.63], [-2.08, -1.2, 8.62], [4.19, -9.64, 10.19], [-4.2, -2.42, 10.19], [2.09, -10.85, 11.77], [-0.0, -0.0, 11.77], [4.18, -12.06, 14.17], [0.0, -12.06, 14.17], [2.09, -13.26, 16.56], [4.18, -9.64, 16.56], [6.26, -10.85, 18.12], [2.09, -10.85, 18.12], [-2.09, -1.21, 19.67], [-0.0, -12.06, 19.67], [4.18, -9.64, 22.06], [2.09, -13.26, 22.06], [2.07, -10.85, 24.37], [0.01, -14.45, 24.36], [-0.02, -12.07, 26.01], [4.19, -12.04, 25.97], [4.18, -9.65, 27.52], [-0.01, -9.65, 27.53], [2.08, -10.89, 29.75], [0.92, -10.13, 49.5], [-0.13, -11.94, 48.95], [1.96, -11.94, 47.19], [-0.13, -11.94, 45.42], [0.92, -10.13, 44.92], [-0.13, -11.94, 43.32], [0.92, -10.13, 42.82], [1.96, -11.94, 41.04], [0.92, -10.13, 39.27], [-0.13, -11.94, 38.77], [0.91, -10.13, 37.15], [-0.13, -11.94, 36.69], [1.95, -11.93, 34.89], [-0.13, -11.94, 33.14], [0.93, -10.14, 32.51], [0.92, -6.51, 49.5], [-0.13, -8.32, 48.95], [1.96, -8.32, 47.19], [-0.13, -8.32, 45.42], [0.92, -6.51, 44.92], [-0.13, -8.32, 43.32], [0.92, -6.51, 42.82], [1.96, -8.32, 41.04], [0.92, -6.51, 39.27], [-0.13, -8.32, 38.77], [0.92, -6.51, 37.15], [-0.13, -8.32, 36.7], [1.96, -8.32, 34.88], [-0.14, -8.33, 33.19], [0.89, -6.54, 32.52], [4.05, -8.32, 49.5], [3.0, -10.13, 48.95], [5.09, -10.13, 47.19], [3.01, -10.13, 45.42], [4.05, -8.32, 44.92], [3.01, -10.13, 43.32], [4.05, -8.32, 42.82], [5.09, -10.13, 41.04], [4.05, -8.32, 39.27], [3.0, -10.13, 38.77], [4.05, -8.32, 37.15], [3.0, -10.13, 36.7], [5.09, -10.14, 34.87], [3.01, -10.11, 33.19], [4.03, -8.32, 32.56], [-2.22, -8.32, 49.5], [3.0, -6.51, 48.95], [-1.17, -10.13, 47.19], [3.01, -6.51, 45.42], [-2.22, -8.32, 44.92], [3.01, -6.51, 43.32], [-2.22, -8.32, 42.82], [-1.17, -10.13, 41.04], [-2.22, -8.32, 39.27], [3.0, -6.51, 38.77], [-2.22, -8.32, 37.14], [3.0, -6.51, 36.69], [-1.18, -10.14, 34.87], [3.01, -6.52, 33.13], [-2.18, -8.3, 32.54], [-2.22, -4.7, 49.5], [-3.26, -6.51, 48.95], [-1.17, -6.52, 47.19], [-3.26, -6.51, 45.42], [-2.22, -4.71, 44.92], [-3.26, -6.51, 43.32], [-2.22, -4.71, 42.82], [-1.17, -6.52, 41.04], [-2.22, -4.71, 39.27], [-3.26, -6.51, 38.77], [-2.22, -4.7, 37.14], [-3.26, -6.52, 36.69], [-1.18, -6.51, 34.88], [-3.25, -6.51, 33.12], [-2.2, -4.71, 32.5], [4.05, -11.94, 49.5], [-3.26, -2.9, 48.95], [-1.17, -2.9, 47.19], [-3.26, -2.9, 45.42], [4.05, -11.94, 44.92], [-3.26, -2.9, 43.32], [4.05, -11.94, 42.82], [-1.17, -2.9, 41.04], [4.05, -11.94, 39.27], [-3.26, -2.9, 38.77], [4.05, -11.94, 37.15], [-3.26, -2.9, 36.69], [-1.18, -2.89, 34.87], [-3.3, -2.86, 33.19], [4.01, -11.95, 32.51], [0.92, -2.9, 49.5], [-0.13, -4.71, 48.95], [1.96, -4.71, 47.19], [-0.13, -4.71, 45.42], [0.92, -2.9, 44.92], [-0.13, -4.71, 43.32], [0.92, -2.9, 42.82], [1.96, -4.71, 41.04], [0.92, -2.9, 39.27], [-0.13, -4.7, 38.77], [0.92, -2.9, 37.14], [-0.13, -4.7, 36.69], [1.96, -4.71, 34.86], [-0.13, -4.7, 33.17], [0.88, -2.89, 32.55], [0.92, -13.75, 49.5], [-0.13, -1.09, 48.95], [-4.31, -4.71, 47.19], [-0.13, -1.09, 45.42], [0.92, -13.75, 44.92], [-0.13, -1.09, 43.32], [0.92, -13.75, 42.82], [-4.3, -4.71, 41.04], [0.92, -13.75, 39.27], [-0.13, -1.09, 38.77], [0.92, -13.75, 37.14], [-0.13, -1.09, 36.69], [-4.31, -4.71, 34.86], [-0.12, -1.1, 33.13], [0.93, -13.72, 32.54]], "relaxed_positions_A": [[-0.02, -7.25, 6.5], [-2.1, -8.45, 8.63], [2.1, -8.43, 8.62], [2.1, -6.02, 10.19], [-0.02, -9.66, 10.19], [0.0, -7.23, 11.77], [4.18, -7.23, 11.77], [2.09, -8.44, 14.17], [-2.09, -8.44, 14.17], [0.0, -9.64, 16.56], [2.09, -6.03, 16.56], [-2.09, -10.85, 18.12], [0.0, -7.23, 18.12], [2.09, -8.44, 19.67], [-2.09, -8.44, 19.67], [2.09, -6.03, 22.06], [0.0, -9.64, 22.06], [-0.01, -7.24, 24.46], [-2.09, -10.84, 24.46], [-2.11, -8.45, 26.02], [2.1, -8.43, 26.02], [2.1, -6.02, 27.57], [-2.1, -6.02, 27.55], [-0.02, -7.23, 29.66], [-2.11, -3.63, 6.5], [-4.19, -4.83, 8.63], [0.01, -4.82, 8.62], [0.01, -2.41, 10.19], [-2.11, -6.04, 10.19], [-2.09, -3.62, 11.77], [2.09, -3.62, 11.77], [0.0, -4.82, 14.17], [-4.18, -4.82, 14.17], [-2.09, -6.03, 16.56], [0.0, -2.41, 16.56], [2.09, -3.62, 18.12], [-2.09, -3.62, 18.12], [0.0, -4.82, 19.67], [-4.18, -4.82, 19.67], [0.0, -2.41, 22.06], [-2.09, -6.03, 22.06], [-2.09, -3.62, 24.45], [-4.17, -7.23, 24.45], [-4.19, -4.83, 26.01], [0.02, -4.81, 26.01], [0.02, -2.39, 27.55], [-4.19, -2.42, 27.54], [-2.06, -3.58, 29.65], [2.07, -10.86, 6.5], [-0.01, -12.06, 8.63], [-2.08, -1.2, 8.62], [4.19, -9.64, 10.19], [-4.2, -2.42, 10.19], [2.09, -10.85, 11.77], [0.0, 0.0, 11.77], [4.18, -12.06, 14.17], [0.0, -12.06, 14.17], [2.09, -13.26, 16.56], [4.18, -9.64, 16.56], [6.26, -10.85, 18.12], [2.09, -10.85, 18.12], [-2.09, -1.21, 19.67], [0.0, -12.06, 19.67], [4.18, -9.64, 22.06], [2.09, -13.26, 22.06], [2.08, -10.85, 24.46], [0.0, -14.46, 24.45], [-0.02, -12.07, 26.02], [4.19, -12.04, 26.01], [4.19, -9.64, 27.56], [-0.01, -9.65, 27.55], [2.08, -10.88, 29.67], [0.91, -10.13, 49.48], [-0.13, -11.94, 48.94], [1.96, -11.94, 47.17], [-0.13, -11.94, 45.4], [0.91, -10.13, 44.91], [-0.13, -11.94, 43.3], [0.91, -10.13, 42.8], [1.96, -11.94, 41.03], [0.92, -10.13, 39.25], [-0.13, -11.94, 38.75], [0.91, -10.13, 37.15], [-0.13, -11.94, 36.66], [1.95, -11.93, 34.88], [-0.14, -11.94, 33.11], [0.93, -10.13, 32.54], [0.91, -6.51, 49.48], [-0.13, -8.32, 48.94], [1.96, -8.32, 47.17], [-0.13, -8.32, 45.4], [0.91, -6.51, 44.91], [-0.13, -8.32, 43.3], [0.91, -6.51, 42.8], [1.96, -8.32, 41.03], [0.92, -6.51, 39.25], [-0.13, -8.32, 38.75], [0.92, -6.51, 37.14], [-0.13, -8.32, 36.67], [1.96, -8.32, 34.88], [-0.14, -8.33, 33.16], [0.9, -6.53, 32.54], [4.05, -8.32, 49.48], [3.0, -10.13, 48.94], [5.09, -10.13, 47.17], [3.0, -10.13, 45.4], [4.05, -8.32, 44.91], [3.0, -10.13, 43.3], [4.05, -8.32, 42.8], [5.09, -10.13, 41.03], [4.05, -8.32, 39.25], [3.0, -10.13, 38.75], [4.05, -8.32, 37.14], [3.0, -10.13, 36.67], [5.1, -10.14, 34.87], [3.01, -10.11, 33.16], [4.03, -8.33, 32.58], [-2.22, -8.32, 49.48], [3.0, -6.51, 48.94], [-1.18, -10.13, 47.17], [3.0, -6.51, 45.4], [-2.22, -8.32, 44.91], [3.0, -6.51, 43.3], [-2.22, -8.32, 42.8], [-1.17, -10.13, 41.03], [-2.22, -8.32, 39.25], [3.0, -6.51, 38.75], [-2.22, -8.32, 37.14], [3.0, -6.51, 36.66], [-1.17, -10.14, 34.87], [3.01, -6.51, 33.08], [-2.19, -8.31, 32.56], [-2.22, -4.7, 49.48], [-3.26, -6.51, 48.94], [-1.18, -6.52, 47.17], [-3.26, -6.51, 45.4], [-2.22, -4.71, 44.91], [-3.26, -6.51, 43.3], [-2.22, -4.71, 42.8], [-1.17, -6.52, 41.03], [-2.22, -4.71, 39.25], [-3.26, -6.51, 38.75], [-2.22, -4.7, 37.14], [-3.26, -6.51, 36.66], [-1.18, -6.51, 34.87], [-3.25, -6.51, 33.09], [-2.2, -4.7, 32.53], [4.05, -11.94, 49.48], [-3.26, -2.9, 48.94], [-1.18, -2.9, 47.17], [-3.26, -2.9, 45.4], [4.05, -11.94, 44.91], [-3.26, -2.9, 43.3], [4.05, -11.94, 42.8], [-1.17, -2.9, 41.03], [4.05, -11.94, 39.25], [-3.26, -2.9, 38.75], [4.05, -11.94, 37.14], [-3.26, -2.9, 36.67], [-1.18, -2.89, 34.87], [-3.29, -2.87, 33.16], [4.01, -11.95, 32.54], [0.91, -2.9, 49.48], [-0.13, -4.71, 48.94], [1.96, -4.71, 47.17], [-0.13, -4.71, 45.4], [0.91, -2.9, 44.91], [-0.13, -4.71, 43.3], [0.91, -2.9, 42.8], [1.96, -4.71, 41.03], [0.92, -2.9, 39.25], [-0.13, -4.7, 38.75], [0.92, -2.9, 37.14], [-0.13, -4.7, 36.66], [1.97, -4.71, 34.86], [-0.12, -4.7, 33.14], [0.89, -2.89, 32.57], [0.91, -13.75, 49.48], [-0.13, -1.09, 48.94], [-4.31, -4.71, 47.17], [-0.13, -1.09, 45.4], [0.91, -13.75, 44.91], [-0.13, -1.09, 43.3], [0.91, -13.75, 42.8], [-4.31, -4.71, 41.03], [0.92, -13.75, 39.25], [-0.13, -1.09, 38.75], [0.91, -13.75, 37.14], [-0.13, -1.09, 36.66], [-4.31, -4.71, 34.86], [-0.13, -1.1, 33.09], [0.93, -13.73, 32.57]], "largest_force_eV_per_A": 0.018}, "notes_on_the_results": {"warnings": ["RbHoSe₂'s bare levels, and so the dipole, are those of its partly filled plane, and may be far from a real surface's. So may the line-up, where the crystals hardly bond.", "In r²SCAN's narrower gaps the two crystals' bands overlap, so charge that passes between them may make the offsets too small."]}, "run_times": ["structure search with the learned potential PET-MAD and D3 (192 atoms): 258 s on 16 vCPUs (AMD EPYC).", "r²SCAN+rVV10 potentials and edges of a bulk crystal in our DFT code, 2 runs (4 to 10 atoms): 6 to 7 s each on 16 vCPUs (AMD EPYC, Intel Xeon).", "HSE06 band edges of a bulk crystal in our DFT code (4 atoms): 20 s on 16 vCPUs (AMD EPYC).", "HSE06 band edges of a bulk crystal in our DFT code (10 atoms): 10 s on 16 vCPUs (AMD EPYC).", "r²SCAN+rVV10 relaxation of a slab in our DFT code, 3 runs (72 to 192 atoms): 62 to 695 s each on 16 vCPUs (AMD EPYC, Intel Xeon).", "r²SCAN+rVV10 single point of a slab in our DFT code, 3 runs (72 to 192 atoms): 46 to 783 s each on 16 vCPUs (AMD EPYC, Intel Xeon)."]}